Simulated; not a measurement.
{"series": "Solutes and the host's own atoms diffusing along the Σ7 (321)[-111] symmetric tilt boundary of Al (fcc)", "what_changes": "the moving element", "about": "These values are gathered from the members' own records, and the series may have further members that aren't given here. A pair of members is compared in the methods that have both. The methods disagree on it if two put it in opposite orders, each by more than any stated margin, and it's otherwise too close to tell if one is within that margin. Signs are counted likewise. A percentage is null where the mean size is within the margin. Agreement between methods doesn't show that they're right.", "quantities": [{"quantity": "activation energy in the easiest direction, in eV", "methods_and_checks": [{"for": ["H", "O", "Mg", "Al's own atoms", "Si", "Ti", "Ni", "Cu", "Zn", "Ga", "Ge"], "about": "r²SCAN forms and saddles in the DFT code, from a learned potential's search, with the other methods as single points on those structures, scaled to their own lattices. They're at 0 K, with one defect in a small periodic cell. Each activation energy counts from the lowest state in its own cell, so a boundary that binds the mover can have a higher one than the crystal and still carry more. H, B, C, N and O were made to travel only as interstitials. This sort missed its lab check, of activation energies in metals. Differences between guests in one metal were off by 0.41 eV, or 148% of their measured size. Differences between metals' self-diffusion were off by 0.50 eV, or 54% of their measured size. Most guests' measurements are of the triple product, which includes segregation, and were compared with the route's top over the guest in the perfect crystal. The median of three of our higher-energy boundaries stood for a polycrystal. Each was taken in its easiest direction, though a real polycrystal needs the harder ones too."}, {"for": ["Fe"], "about": "r²SCAN forms and saddles in the DFT code, from a learned potential's search, with the other methods as single points on those structures, scaled to their own lattices. They're at 0 K, with one defect in a small periodic cell. Each activation energy counts from the lowest state in its own cell, so a boundary that binds the mover can have a higher one than the crystal and still carry more. H, B, C, N and O were made to travel only as interstitials. This sort missed its lab check, of activation energies in metals. Differences between guests in one metal were off by 0.41 eV, or 148% of their measured size. Differences between metals' self-diffusion were off by 0.50 eV, or 54% of their measured size. Most guests' measurements are of the triple product, which includes segregation, and were compared with the route's top over the guest in the perfect crystal. The median of three of our higher-energy boundaries stood for a polycrystal. Each was taken in its easiest direction, though a real polycrystal needs the harder ones too."}], "members": [{"member": "H", "r²SCAN": 0.36, "PBEsol": 0.27, "RPBE": 0.3}, {"member": "O", "r²SCAN": 0.71, "PBEsol": 0.7, "RPBE": 0.62}, {"member": "Mg", "r²SCAN": 1.24, "PBEsol": 1.17, "RPBE": 1.09}, {"member": "Al's own atoms", "r²SCAN": 0.75, "PBEsol": 0.76, "RPBE": 0.67}, {"member": "Si", "r²SCAN": 0.97, "PBEsol": 0.91, "RPBE": 0.81}, {"member": "Ti", "note": "For Ti in place of Al, with one Al vacancy, at the boundary: the host can rebuild around it into a structure that is 0.06 eV lower in r²SCAN, at the relaxations' settings. That was set aside, so its forms here are only metastable, and a route through rebuilt ones might have a lower top.", "r²SCAN": 1.55, "PBEsol": 1.51, "RPBE": 1.39}, {"member": "Fe", "note": "For Fe in place of Al, with one Al vacancy, at the boundary: the host can rebuild around it into a structure that is 0.11 eV lower in r²SCAN, at the relaxations' settings. That was set aside, so its forms here are only metastable, and a route through rebuilt ones might have a lower top.", "r²SCAN": 1.58, "PBEsol": 1.38, "RPBE": 1.26}, {"member": "Ni", "note": "For Ni in place of Al, with one Al vacancy, at the boundary: the host can rebuild around it into a structure that is 0.12 eV lower in r²SCAN, at the relaxations' settings. That was set aside, so its forms here are only metastable, and a route through rebuilt ones might have a lower top.", "r²SCAN": 1.31, "PBEsol": 1.16, "RPBE": 1.06}, {"member": "Cu", "r²SCAN": 1.1, "PBEsol": 0.96, "RPBE": 0.86}, {"member": "Zn", "r²SCAN": 1.0, "PBEsol": 0.99, "RPBE": 0.78}, {"member": "Ga", "r²SCAN": 0.91, "PBEsol": 0.89, "RPBE": 0.77}, {"member": "Ge", "r²SCAN": 0.86, "PBEsol": 0.85, "RPBE": 0.73}], "agreement": {"margin": 0.05, "PBEsol against r²SCAN": {"on_each_member's_sign": {"agree": 12, "disagree": 0}, "on_each_pair's_order": {"agree": 58, "disagree": 0, "too_close_to_tell": 8}, "mean_difference": -0.0658, "mean_absolute_difference_as_percent_of_the_mean_size": 6.6, "mean_absolute_difference_in_changes_between_members_as_percent_of_their_mean_size": 18.4}, "RPBE against r²SCAN": {"on_each_member's_sign": {"agree": 12, "disagree": 0}, "on_each_pair's_order": {"agree": 57, "disagree": 0, "too_close_to_tell": 9}, "mean_difference": -0.167, "mean_absolute_difference_as_percent_of_the_mean_size": 16.2, "mean_absolute_difference_in_changes_between_members_as_percent_of_their_mean_size": 21.8}}}, {"quantity": "segregation energy of the lowest state, in eV (negative where it's bound)", "methods_and_checks": [{"for": ["H", "O", "Mg", "Si", "Ni", "Cu", "Zn", "Ga", "Ge"], "about": "r²SCAN forms and saddles in the DFT code, from a learned potential's search, with the other methods as single points on those structures, scaled to their own lattices. They're at 0 K, with one defect in a small periodic cell. Each activation energy counts from the lowest state in its own cell, so a boundary that binds the mover can have a higher one than the crystal and still carry more. H, B, C, N and O were made to travel only as interstitials. This sort missed its lab check, of activation energies in metals. Differences between guests in one metal were off by 0.41 eV, or 148% of their measured size. Differences between metals' self-diffusion were off by 0.50 eV, or 54% of their measured size. Most guests' measurements are of the triple product, which includes segregation, and were compared with the route's top over the guest in the perfect crystal. The median of three of our higher-energy boundaries stood for a polycrystal. Each was taken in its easiest direction, though a real polycrystal needs the harder ones too."}, {"for": ["Ti"], "about": "r²SCAN forms and saddles in the DFT code, from a learned potential's search, with the other methods as single points on those structures, scaled to their own lattices. They're at 0 K, with one defect in a small periodic cell. Each activation energy counts from the lowest state in its own cell, so a boundary that binds the mover can have a higher one than the crystal and still carry more. H, B, C, N and O were made to travel only as interstitials. This sort missed its lab check, of activation energies in metals. Differences between guests in one metal were off by 0.41 eV, or 148% of their measured size. Differences between metals' self-diffusion were off by 0.50 eV, or 54% of their measured size. Most guests' measurements are of the triple product, which includes segregation, and were compared with the route's top over the guest in the perfect crystal. The median of three of our higher-energy boundaries stood for a polycrystal. Each was taken in its easiest direction, though a real polycrystal needs the harder ones too. The perfect crystal's energy, from which a segregation energy counts, is corrected to a cell of 256 sites, by r²SCAN's change there, in every method. Ti in Al still feels its images in these cells. "}, {"for": ["Fe"], "about": "r²SCAN forms and saddles in the DFT code, from a learned potential's search, with the other methods as single points on those structures, scaled to their own lattices. They're at 0 K, with one defect in a small periodic cell. Each activation energy counts from the lowest state in its own cell, so a boundary that binds the mover can have a higher one than the crystal and still carry more. H, B, C, N and O were made to travel only as interstitials. This sort missed its lab check, of activation energies in metals. Differences between guests in one metal were off by 0.41 eV, or 148% of their measured size. Differences between metals' self-diffusion were off by 0.50 eV, or 54% of their measured size. Most guests' measurements are of the triple product, which includes segregation, and were compared with the route's top over the guest in the perfect crystal. The median of three of our higher-energy boundaries stood for a polycrystal. Each was taken in its easiest direction, though a real polycrystal needs the harder ones too."}], "members": [{"member": "H", "r²SCAN": -0.45, "PBEsol": -0.31, "RPBE": -0.34}, {"member": "O", "r²SCAN": -0.25, "PBEsol": -0.16, "RPBE": -0.17}, {"member": "Mg", "r²SCAN": -0.39, "PBEsol": -0.32, "RPBE": -0.33}, {"member": "Si", "r²SCAN": -0.37, "PBEsol": -0.28, "RPBE": -0.28}, {"member": "Ti", "note": "For Ti in place of Al, with one Al vacancy, at the boundary: the host can rebuild around it into a structure that is 0.06 eV lower in r²SCAN, at the relaxations' settings. That was set aside, so its forms here are only metastable, and a route through rebuilt ones might have a lower top.", "r²SCAN": -0.04, "PBEsol": 0.0, "RPBE": 0.01}, {"member": "Fe", "note": "For Fe in place of Al, with one Al vacancy, at the boundary: the host can rebuild around it into a structure that is 0.11 eV lower in r²SCAN, at the relaxations' settings. That was set aside, so its forms here are only metastable, and a route through rebuilt ones might have a lower top.", "r²SCAN": -0.67, "PBEsol": -1.0, "RPBE": -0.81}, {"member": "Ni", "note": "For Ni in place of Al, with one Al vacancy, at the boundary: the host can rebuild around it into a structure that is 0.12 eV lower in r²SCAN, at the relaxations' settings. That was set aside, so its forms here are only metastable, and a route through rebuilt ones might have a lower top.", "r²SCAN": -0.85, "PBEsol": -0.85, "RPBE": -0.72}, {"member": "Cu", "r²SCAN": -0.44, "PBEsol": -0.42, "RPBE": -0.35}, {"member": "Zn", "r²SCAN": -0.27, "PBEsol": -0.23, "RPBE": -0.18}, {"member": "Ga", "r²SCAN": -0.29, "PBEsol": -0.21, "RPBE": -0.18}, {"member": "Ge", "r²SCAN": -0.4, "PBEsol": -0.27, "RPBE": -0.26}], "agreement": {"margin": 0.05, "PBEsol against r²SCAN": {"on_each_member's_sign": {"agree": 10, "disagree": 0, "too_close_to_tell": 1}, "on_each_pair's_order": {"agree": 40, "disagree": 1, "too_close_to_tell": 14}, "mean_difference": 0.0336, "mean_absolute_difference_as_percent_of_the_mean_size": 23.3, "mean_absolute_difference_in_changes_between_members_as_percent_of_their_mean_size": 48.8}, "RPBE against r²SCAN": {"on_each_member's_sign": {"agree": 10, "disagree": 0, "too_close_to_tell": 1}, "on_each_pair's_order": {"agree": 43, "disagree": 1, "too_close_to_tell": 11}, "mean_difference": 0.0736, "mean_absolute_difference_as_percent_of_the_mean_size": 24.7, "mean_absolute_difference_in_changes_between_members_as_percent_of_their_mean_size": 29.2}}}, {"quantity": "activation energy in the easiest direction less the perfect crystal's, in eV", "methods_and_checks": [{"for": ["H", "O", "Mg", "Al's own atoms", "Si", "Ti", "Ni", "Cu", "Zn", "Ga", "Ge"], "about": "r²SCAN forms and saddles in the DFT code, from a learned potential's search, with the other methods as single points on those structures, scaled to their own lattices. They're at 0 K, with one defect in a small periodic cell. Each activation energy counts from the lowest state in its own cell, so a boundary that binds the mover can have a higher one than the crystal and still carry more. H, B, C, N and O were made to travel only as interstitials. This sort missed its lab check, of activation energies in metals. Differences between guests in one metal were off by 0.41 eV, or 148% of their measured size. Differences between metals' self-diffusion were off by 0.50 eV, or 54% of their measured size. Most guests' measurements are of the triple product, which includes segregation, and were compared with the route's top over the guest in the perfect crystal. The median of three of our higher-energy boundaries stood for a polycrystal. Each was taken in its easiest direction, though a real polycrystal needs the harder ones too."}, {"for": ["Fe"], "about": "r²SCAN forms and saddles in the DFT code, from a learned potential's search, with the other methods as single points on those structures, scaled to their own lattices. They're at 0 K, with one defect in a small periodic cell. Each activation energy counts from the lowest state in its own cell, so a boundary that binds the mover can have a higher one than the crystal and still carry more. H, B, C, N and O were made to travel only as interstitials. This sort missed its lab check, of activation energies in metals. Differences between guests in one metal were off by 0.41 eV, or 148% of their measured size. Differences between metals' self-diffusion were off by 0.50 eV, or 54% of their measured size. Most guests' measurements are of the triple product, which includes segregation, and were compared with the route's top over the guest in the perfect crystal. The median of three of our higher-energy boundaries stood for a polycrystal. Each was taken in its easiest direction, though a real polycrystal needs the harder ones too."}], "members": [{"member": "H", "r²SCAN": 0.14, "PBEsol": 0.1, "RPBE": 0.13}, {"member": "O", "r²SCAN": -0.52, "PBEsol": -0.34, "RPBE": -0.39}, {"member": "Mg", "r²SCAN": -0.2, "PBEsol": -0.16, "RPBE": -0.09}, {"member": "Al's own atoms", "r²SCAN": -0.76, "PBEsol": -0.63, "RPBE": -0.57}, {"member": "Si", "r²SCAN": -0.38, "PBEsol": -0.36, "RPBE": -0.31}, {"member": "Ti", "note": "For Ti in place of Al, with one Al vacancy, at the boundary: the host can rebuild around it into a structure that is 0.06 eV lower in r²SCAN, at the relaxations' settings. That was set aside, so its forms here are only metastable, and a route through rebuilt ones might have a lower top.", "r²SCAN": -0.77, "PBEsol": -0.75, "RPBE": -0.67}, {"member": "Fe", "note": "For Fe in place of Al, with one Al vacancy, at the boundary: the host can rebuild around it into a structure that is 0.11 eV lower in r²SCAN, at the relaxations' settings. That was set aside, so its forms here are only metastable, and a route through rebuilt ones might have a lower top.", "r²SCAN": -0.47, "PBEsol": -0.86, "RPBE": -0.64}, {"member": "Ni", "note": "For Ni in place of Al, with one Al vacancy, at the boundary: the host can rebuild around it into a structure that is 0.12 eV lower in r²SCAN, at the relaxations' settings. That was set aside, so its forms here are only metastable, and a route through rebuilt ones might have a lower top.", "r²SCAN": -0.44, "PBEsol": -0.47, "RPBE": -0.39}, {"member": "Cu", "r²SCAN": -0.28, "PBEsol": -0.38, "RPBE": -0.28}, {"member": "Zn", "r²SCAN": -0.41, "PBEsol": -0.3, "RPBE": -0.39}, {"member": "Ga", "r²SCAN": -0.5, "PBEsol": -0.43, "RPBE": -0.4}, {"member": "Ge", "r²SCAN": -0.5, "PBEsol": -0.44, "RPBE": -0.41}], "agreement": {"margin": 0.05, "PBEsol against r²SCAN": {"on_each_member's_sign": {"agree": 12, "disagree": 0}, "on_each_pair's_order": {"agree": 45, "disagree": 4, "too_close_to_tell": 17}, "mean_difference": 0.00583, "mean_absolute_difference_as_percent_of_the_mean_size": 22.2, "mean_absolute_difference_in_changes_between_members_as_percent_of_their_mean_size": 56.9}, "RPBE against r²SCAN": {"on_each_member's_sign": {"agree": 12, "disagree": 0}, "on_each_pair's_order": {"agree": 47, "disagree": 1, "too_close_to_tell": 18}, "mean_difference": 0.0567, "mean_absolute_difference_as_percent_of_the_mean_size": 19.4, "mean_absolute_difference_in_changes_between_members_as_percent_of_their_mean_size": 37.2}}}, {"quantity": "activation energy of that mover's dilute flux in the easiest direction less the perfect crystal's, in eV (with the segregation energy counted)", "methods_and_checks": [{"for": ["H", "O", "Mg", "Si", "Ni", "Cu", "Zn", "Ga", "Ge"], "about": "r²SCAN forms and saddles in the DFT code, from a learned potential's search, with the other methods as single points on those structures, scaled to their own lattices. They're at 0 K, with one defect in a small periodic cell. Each activation energy counts from the lowest state in its own cell, so a boundary that binds the mover can have a higher one than the crystal and still carry more. H, B, C, N and O were made to travel only as interstitials. This sort missed its lab check, of activation energies in metals. Differences between guests in one metal were off by 0.41 eV, or 148% of their measured size. Differences between metals' self-diffusion were off by 0.50 eV, or 54% of their measured size. Most guests' measurements are of the triple product, which includes segregation, and were compared with the route's top over the guest in the perfect crystal. The median of three of our higher-energy boundaries stood for a polycrystal. Each was taken in its easiest direction, though a real polycrystal needs the harder ones too."}, {"for": ["Ti"], "about": "r²SCAN forms and saddles in the DFT code, from a learned potential's search, with the other methods as single points on those structures, scaled to their own lattices. They're at 0 K, with one defect in a small periodic cell. Each activation energy counts from the lowest state in its own cell, so a boundary that binds the mover can have a higher one than the crystal and still carry more. H, B, C, N and O were made to travel only as interstitials. This sort missed its lab check, of activation energies in metals. Differences between guests in one metal were off by 0.41 eV, or 148% of their measured size. Differences between metals' self-diffusion were off by 0.50 eV, or 54% of their measured size. Most guests' measurements are of the triple product, which includes segregation, and were compared with the route's top over the guest in the perfect crystal. The median of three of our higher-energy boundaries stood for a polycrystal. Each was taken in its easiest direction, though a real polycrystal needs the harder ones too. The perfect crystal's energy, from which a segregation energy counts, is corrected to a cell of 256 sites, by r²SCAN's change there, in every method. Ti in Al still feels its images in these cells. "}, {"for": ["Fe"], "about": "r²SCAN forms and saddles in the DFT code, from a learned potential's search, with the other methods as single points on those structures, scaled to their own lattices. They're at 0 K, with one defect in a small periodic cell. Each activation energy counts from the lowest state in its own cell, so a boundary that binds the mover can have a higher one than the crystal and still carry more. H, B, C, N and O were made to travel only as interstitials. This sort missed its lab check, of activation energies in metals. Differences between guests in one metal were off by 0.41 eV, or 148% of their measured size. Differences between metals' self-diffusion were off by 0.50 eV, or 54% of their measured size. Most guests' measurements are of the triple product, which includes segregation, and were compared with the route's top over the guest in the perfect crystal. The median of three of our higher-energy boundaries stood for a polycrystal. Each was taken in its easiest direction, though a real polycrystal needs the harder ones too."}], "members": [{"member": "H", "r²SCAN": -0.31, "PBEsol": -0.21, "RPBE": -0.21}, {"member": "O", "r²SCAN": -0.77, "PBEsol": -0.5, "RPBE": -0.56}, {"member": "Mg", "r²SCAN": -0.59, "PBEsol": -0.48, "RPBE": -0.42}, {"member": "Si", "r²SCAN": -0.75, "PBEsol": -0.65, "RPBE": -0.59}, {"member": "Ti", "note": "For Ti in place of Al, with one Al vacancy, at the boundary: the host can rebuild around it into a structure that is 0.06 eV lower in r²SCAN, at the relaxations' settings. That was set aside, so its forms here are only metastable, and a route through rebuilt ones might have a lower top.", "r²SCAN": -0.81, "PBEsol": -0.75, "RPBE": -0.66}, {"member": "Fe", "note": "For Fe in place of Al, with one Al vacancy, at the boundary: the host can rebuild around it into a structure that is 0.11 eV lower in r²SCAN, at the relaxations' settings. That was set aside, so its forms here are only metastable, and a route through rebuilt ones might have a lower top.", "r²SCAN": -1.13, "PBEsol": -1.86, "RPBE": -1.45}, {"member": "Ni", "note": "For Ni in place of Al, with one Al vacancy, at the boundary: the host can rebuild around it into a structure that is 0.12 eV lower in r²SCAN, at the relaxations' settings. That was set aside, so its forms here are only metastable, and a route through rebuilt ones might have a lower top.", "r²SCAN": -1.3, "PBEsol": -1.32, "RPBE": -1.1}, {"member": "Cu", "r²SCAN": -0.73, "PBEsol": -0.8, "RPBE": -0.62}, {"member": "Zn", "r²SCAN": -0.67, "PBEsol": -0.52, "RPBE": -0.57}, {"member": "Ga", "r²SCAN": -0.79, "PBEsol": -0.64, "RPBE": -0.58}, {"member": "Ge", "r²SCAN": -0.9, "PBEsol": -0.71, "RPBE": -0.67}], "agreement": {"margin": 0.05, "PBEsol against r²SCAN": {"on_each_member's_sign": {"agree": 11, "disagree": 0}, "on_each_pair's_order": {"agree": 40, "disagree": 3, "too_close_to_tell": 12}, "mean_difference": 0.0282, "mean_absolute_difference_as_percent_of_the_mean_size": 22.3, "mean_absolute_difference_in_changes_between_members_as_percent_of_their_mean_size": 84.3}, "RPBE against r²SCAN": {"on_each_member's_sign": {"agree": 11, "disagree": 0}, "on_each_pair's_order": {"agree": 39, "disagree": 1, "too_close_to_tell": 15}, "mean_difference": 0.12, "mean_absolute_difference_as_percent_of_the_mean_size": 22.4, "mean_absolute_difference_in_changes_between_members_as_percent_of_their_mean_size": 46.5}}}]}